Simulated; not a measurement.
{"series": "Guests in ordered Ti₂CN, on the N site", "what_changes": "the guest", "about": "These values are gathered from the members' own records, and the series may have further members that aren't given here. A pair of members is compared in the methods that have both. The methods disagree on it if two put it in opposite orders, each by more than any stated margin, and it's otherwise too close to tell if one is within that margin. Signs are counted likewise. A percentage is null where the mean size is within the margin. Agreement between methods doesn't show that they're right.", "quantities": [{"quantity": "the solution energy from the guest's element, with the replaced atom going to its own pure element, in eV", "methods_and_checks": ["Calculated in the DFT code at 0 K, at r²SCAN's structures, which began from a learned potential's search. The other methods are single points. These solution energies haven't been checked against measurements."], "members": [{"member": "Be", "r²SCAN": 5.34, "PBEsol": 5.12, "RPBE": 4.33, "optB86b-vdW": 5.13}, {"member": "Al", "r²SCAN": 8.23, "PBEsol": 7.74, "RPBE": 6.94, "optB86b-vdW": 7.73}, {"member": "Si", "r²SCAN": 6.41, "PBEsol": 6.05, "RPBE": 5.32, "optB86b-vdW": 6.12}, {"member": "Mn", "r²SCAN": 7.99, "PBEsol": 7.36, "RPBE": 6.61, "optB86b-vdW": 7.38}, {"member": "Fe", "r²SCAN": 7.49, "PBEsol": 6.68, "RPBE": 6.01, "optB86b-vdW": 6.74}, {"member": "Co", "r²SCAN": 6.61, "PBEsol": 6.19, "RPBE": 5.46, "optB86b-vdW": 6.1}, {"member": "Ni", "r²SCAN": 5.65, "PBEsol": 5.43, "RPBE": 4.66, "optB86b-vdW": 5.36}, {"member": "Cu", "r²SCAN": 6.05, "PBEsol": 5.81, "RPBE": 5.05, "optB86b-vdW": 5.78}, {"member": "Zn", "r²SCAN": 6.67, "PBEsol": 6.33, "RPBE": 5.67, "optB86b-vdW": 6.34}, {"member": "Ga", "r²SCAN": 6.89, "PBEsol": 6.55, "RPBE": 5.95, "optB86b-vdW": 6.59}, {"member": "Ge", "r²SCAN": 6.62, "PBEsol": 6.32, "RPBE": 5.7, "optB86b-vdW": 6.36}, {"member": "Ru", "r²SCAN": 8.37, "PBEsol": 8.4, "RPBE": 7.33, "optB86b-vdW": 8.31}, {"member": "Pd", "r²SCAN": 6.58, "PBEsol": 6.56, "RPBE": 5.64, "optB86b-vdW": 6.47}, {"member": "Ag", "r²SCAN": 8.05, "PBEsol": 7.78, "RPBE": 7.0, "optB86b-vdW": 7.75}, {"member": "Cd", "r²SCAN": 9.22, "PBEsol": 8.8, "RPBE": 8.13, "optB86b-vdW": 8.79}, {"member": "In", "r²SCAN": 10.17, "PBEsol": 9.68, "RPBE": 9.07, "optB86b-vdW": 9.72}, {"member": "Sn", "r²SCAN": 10.45, "PBEsol": 9.97, "RPBE": 9.25, "optB86b-vdW": 9.99}, {"member": "Sb", "r²SCAN": 10.08, "PBEsol": 9.67, "RPBE": 8.9, "optB86b-vdW": 9.69}, {"member": "Os", "r²SCAN": 9.61, "PBEsol": 9.61, "RPBE": 8.47, "optB86b-vdW": 9.47}, {"member": "Ir", "r²SCAN": 7.91, "PBEsol": 8.11, "RPBE": 6.97, "optB86b-vdW": 7.88}, {"member": "Pt", "r²SCAN": 6.74, "PBEsol": 6.9, "RPBE": 5.83, "optB86b-vdW": 6.73}, {"member": "Au", "r²SCAN": 7.56, "PBEsol": 7.48, "RPBE": 6.55, "optB86b-vdW": 7.39}, {"member": "Bi", "r²SCAN": 11.91, "PBEsol": 11.45, "RPBE": 10.7, "optB86b-vdW": 11.46}], "agreement": {"margin": 0.05, "PBEsol against r²SCAN": {"on_each_member's_sign": {"agree": 23, "disagree": 0}, "on_each_pair's_order": {"agree": 239, "disagree": 7, "too_close_to_tell": 7}, "mean_difference": -0.287, "mean_absolute_difference_as_percent_of_the_mean_size": 4.1, "mean_absolute_difference_in_changes_between_members_as_percent_of_their_mean_size": 14.5}, "RPBE against r²SCAN": {"on_each_member's_sign": {"agree": 23, "disagree": 0}, "on_each_pair's_order": {"agree": 244, "disagree": 2, "too_close_to_tell": 7}, "mean_difference": -1.09, "mean_absolute_difference_as_percent_of_the_mean_size": 13.9, "mean_absolute_difference_in_changes_between_members_as_percent_of_their_mean_size": 8.5}, "optB86b-vdW against r²SCAN": {"on_each_member's_sign": {"agree": 23, "disagree": 0}, "on_each_pair's_order": {"agree": 239, "disagree": 5, "too_close_to_tell": 9}, "mean_difference": -0.318, "mean_absolute_difference_as_percent_of_the_mean_size": 4.1, "mean_absolute_difference_in_changes_between_members_as_percent_of_their_mean_size": 11.2}}}]}